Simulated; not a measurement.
{"formula": "Ti5Pd9P7", "space_group": "Amm2", "property": "plasma frequency and Fermi velocity", "method": {"name": "r²SCAN", "program": "The DFT code and BoltzTraP2 26.3.1", "known_error": "In our tests on 28 metals, its plasma frequencies missed the measured ones by 13% in the median and were mostly too high, most of all in the magnets Fe and FeSn, at 1.7 and 2.6 times the measured."}, "notes": ["BoltzTraP2 interpolated the bands from 836 irreducible k-points. The sums over the Fermi surface are at 300 K, without spin–orbit coupling. The plasma frequency is Drude's, unscreened. All electrons are taken to have one mean free path λ, which isn't calculated. Correlations that make electrons heavier are left out."], "values": {"plasma_frequency_eV": 1.36, "rms_fermi_velocity_1e5_m_per_s": 1.56, "resistivity_times_mean_free_path_1e-16_ohm_m2": 48.1, "lowest_plasma_frequency_eV": 0.93, "highest_plasma_frequency_eV": 1.56, "resistivity_times_mean_free_path_along_best_axis_1e-16_ohm_m2": 38.7, "resistivity_times_mean_free_path_along_worst_axis_1e-16_ohm_m2": 77.7}, "structure": {"cell": {"a": 3.649, "b": 26.096, "c": 6.395}, "sites": [["Ti", "2a", 0, 0, 0], ["Ti", "4d", 0, 0.0873, 0.3709], ["Ti", "4e", 0.5, 0.2299, 0.7439], ["Pd", "2b", 0.5, 0, 0.3552], ["Pd", "4d", 0, 0.1421, 0.8024], ["Pd", "4d", 0, 0.1967, 0.4171], ["Pd", "4e", 0.5, 0.0593, 0.728], ["Pd", "4e", 0.5, 0.1547, 0.1403], ["P", "2a", 0, 0, 0.6074], ["P", "4d", 0, 0.2165, 0.0335], ["P", "4e", 0.5, 0.0654, 0.095], ["P", "4e", 0.5, 0.1437, 0.5519]], "relaxed_in": "r²SCAN", "starting_structure": "a guess, made by putting other elements into another crystal's structure, and relaxing or resizing it with learned potentials"}, "ground_state": {"method": "r²SCAN", "program": "dft", "energy_above_hull_meV_per_atom": 9, "magnetic_order": "none"}, "notes_on_the_results": {"notes": ["The plasma frequency is 1.56 eV along c, 1.49 along a and 0.93 along b, with a root mean square of 1.36. On their own k-mesh, these sums have 0.42 states per eV and atom at the Fermi level.", "The resistivity times λ is 38.7 × 10⁻¹⁶ Ω m² along c, 42.3 along a and 77.7 along b, with a harmonic mean of 48.1."]}, "run_times": {"this_property": ["r²SCAN single point with band energies, 8 runs (21 atoms, 144 k-points): from 28 s (bands at 60 k-points) to 2.6 min (bands at 320 k-points) on 16 vCPUs, summing to 13 min.", "BoltzTraP2, band interpolation and Boltzmann transport, 4 runs (21 atoms, 9 bands): from 4 s (60 irreducible k-points) to 11 s (836 irreducible k-points) on 4 vCPUs (AMD EPYC), summing to 24 s.", "Together these used 3.6 vCPU-hours."]}}